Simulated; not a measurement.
{"material": "P6/mmm YSi₂(10-10) on Fm-3m NdN(100)", "family": "metals on semiconductors and insulators", "design": {"substrate": "NdN", "film": "YSi2 P6/mmm", "fit": 1}, "method": "One abrupt interface between two stoichiometric slabs in vacuum, at 0 K, with the film strained to the substrate. Indices are on the axes of each space group's standard setting. Each crystal was relaxed beforehand in r²SCAN+rVV10 in VASP. The learned potential PET-MAD ranked its faces and endings, and with D3 chose the arrangement, and but for magnetic metals and some other magnets set the film's thinning and inner displacements and each slab's far face, which DFT holds as they are. r²SCAN+rVV10 in our DFT code (PAW, 480 eV, dipole correction) relaxed up to 6 Å on each side of the interface, and the same atoms of each slab alone, for up to three pairs of endings. The values are those of the pair with the highest work of separation less the cost of its two cuts, which is the potential's less what the bare slabs gain in DFT. Band edges are those of the unstrained bulk crystals in HSE06, plus any spin–orbit shift from r²SCAN in VASP, lined up by the atoms' potentials in each slab's middle, and followed to the interface along any field there.", "check_against_measurements": {"summary": "The barriers were compared with published measurements on 249 pairs, whatever face was measured and with a pair's two barriers related by its measured gap, and were 0.45 eV off for electrons and 0.53 for holes (root mean square), with the largest misses on wide gaps. Their differences between two substrates under one metal beat predicting none, though for electrons only narrowly without the gaps of over 5 eV, but those between two metals on one substrate didn't: they were 0.44 eV off against 0.38, though 70% of those measured at 0.2 eV or more had the right sign. The works were compared with those of 62 pairs, mostly from liquid drops on ceramics or glass and then raised by 28% (the median by which the solid metals' calculated surface energies exceed their liquids' measured surface tensions), and were 0.76 J/m² too high on average, most of all on nitrides, SiC and diamond, and their differences were worse than predicting none (1.04 against 0.54 J/m²). The dipole is unchecked. Where two metals' barriers were calculated to differ by 0.65 eV or more, the measured difference was typically a third of that, so a ranking of metals is the calculation's, and may not hold in real contacts. The 25 electron barriers that were calculated at 0.6 eV or less, with 1.5 eV or more for holes, were 0.5 eV too low on average. About a fifth of the library was added after this comparison: most of its magnets, ordered alloys and semimetals, every crystal of over 24 atoms, and those with Pr, Nd or a noble gas. Eleven electron barriers with those metals, seven of them Cr's, were then 0.77 eV off, or 0.43 without Cr on BN, which was 2.2 eV too low. Three more were stopped unfinished.", "properties": {"electron barrier": {"bar": "missed, with an error in a change of substrate of 0.63 eV, against a bar of 0.40 and 1.31 for predicting no change", "least_change_taken_as_resolved": "0.65 eV"}, "hole barrier": {"bar": "missed, with an error in a change of substrate of 0.80 eV, against a bar of 0.40 and 1.71 for predicting no change", "least_change_taken_as_resolved": "0.8 eV"}}, "failed": {"a barrier's change between two metals on one substrate": "an error of 0.44 eV, against a bar of 0.40 and 0.38 for predicting no change", "work of separation": "an error in a change of 1.04 J/m², against a bar of 0.45 and 0.54 for predicting no change"}}, "known_limit": "Against measurements of liquid metals on crystals with a gap, this method's works of separation did worse than predicting no change. They are those of ideal, clean faces, and can be many times the measured ones, above all on diamond, SiC and nitrides.", "warnings": ["The 4f electrons of Nd are held in the core, as for a trivalent atom, by pslibrary's PAW files with an added f projector that was set by agreement with VASP.", "In real NdN, 4f levels can lie inside this gap, which may then be narrower, and neither code has them.", "Nothing tests how far the two crystals would react in time, or whether this interface could be grown. Other faces, endings or oxygen contents can give very different values."], "caution": "Some of these results are doubtful; see the notes after them.", "substrate": {"formula": "NdN", "space_group": "Fm-3m", "lattice_lengths_A": [5.144, 5.144, 5.144], "face": "(100)", "cells_in_the_ending": 1, "outer_planes_before_relaxing": "NdN, NdN at 2.6 Å", "on_the_relaxed_bare_face": "each element's outermost atom lies at a depth of 0.0 Å for Nd and 0.1 Å for N", "hse06_gap_eV": 0.5, "r2scan_rvv10_gap_without_spin_orbit_coupling_eV": 0.09, "spin_orbit_coupling_included": true, "bare_ionisation_energy_eV": 3.58, "bare_electron_affinity_eV": 3.09}, "film": {"formula": "YSi2", "space_group": "P6/mmm", "lattice_lengths_A": [4.067, 4.067, 3.975], "face": "(10-10)", "cells_in_the_ending": 1, "outer_planes_before_relaxing": "Si, Y at 1.2 Å, Si at 2.3 Å", "on_the_relaxed_bare_face": "each element's outermost atom lies at a depth of 0.0 Å for Si and 1.1 Å for Y", "note": "The lattice lengths are the unstrained crystal's, and the bare levels the strained film's.", "bare_work_function_eV": 4.59}, "fit": "4 cells of YSi₂(10-10) on 5 of NdN(100), with [1-210] along [01-3], in 66.2 Å² and 138 atoms; the film is strained by +2.3% and +0.0% in the plane and −0.7% along its normal", "values": {"electron_barrier_eV": -0.26, "hole_barrier_eV": 0.76, "work_of_separation_J_per_m2": 1.5, "shortest_distance_across_A": 1.76, "interface_dipole_eV": 1.76}, "standard_errors": {"electron_barrier_eV": 0.26, "hole_barrier_eV": 0.26, "interface_dipole_eV": 0.26}, "definitions": {"electron_barrier_eV": "The substrate's conduction edge less the Fermi level.", "hole_barrier_eV": "The Fermi level less the substrate's valence edge.", "work_of_separation_J_per_m2": "The energy to part the interface into two relaxed slabs, with the film still strained.", "shortest_distance_across_A": "The shortest distance between an atom of the substrate and one of the film.", "interface_dipole_eV": "How far joining raises the film's levels against the substrate's, from where a common vacuum level puts them.", "standard_errors": "Rough allowances for tied endings, a field in a slab, charge in r²SCAN's bands or a semimetal's gap on the k-mesh. They aren't statistical, and leave out the method's own error."}, "search": ["the learned potential PET-MAD, with D3's dispersion, relaxed 32 placings, and has a work of separation of 1.57 J/m² for this one", "NdN ends, before relaxing and in one cell of its face, in NdN, NdN at 2.6 Å", "YSi₂ ends, before relaxing and in one cell of its face, in Si, Y at 1.2 Å, Si at 2.3 Å", "the potential has no spin, and was given La in place of Nd"], "other_endings": [], "bonding": "shortest distance across 1.76 Å (Si–N, the film's atom first); contacts within 1.17 times their covalent radii and 0.7 Å of both atoms' shortest: Si–N 3.0 per nm² at 1.76–1.79 Å, Si–Nd 6.0 per nm² at 3.03–3.56 Å", "structure": {"cell_A": [[3.638, 7.275, 0.0], [-7.275, 3.638, 0.0], [0.0, 0.0, 50.4]], "symbols": "Nd N Nd N Nd N Nd N Nd N Nd N Nd N Nd N Nd N Nd N Nd N Nd N Nd N Nd N Nd N Nd N Nd N Nd N Nd N Nd N Nd N Nd N Nd N Nd N Nd N Nd N Nd N Nd N Nd N Nd N Nd N Nd N Nd N Nd N Nd N Nd N Nd N Nd N Nd N Nd N Nd N Nd N Nd N Nd N Nd N Si Y Si Si Y Si Si Y Si Si Y Si Si Y Si Si Y Si Si Y Si Si Y Si Si Y Si Si Y Si Si Y Si Si Y Si Si Y Si Si Y Si Si Y Si Si Y Si", "substrate_atoms": 90, "positions_from_the_learned_potential_A": [[-3.64, 3.64, 7.19], [-1.82, 5.45, 7.3], [-1.82, 5.46, 9.78], [-3.64, 3.64, 9.68], [-3.64, 3.64, 12.44], [-1.82, 5.46, 12.44], [-1.82, 5.46, 15.01], [-3.64, 3.64, 15.01], [-3.64, 3.64, 17.59], [-1.82, 5.46, 17.59], [-1.82, 5.46, 20.16], [-3.64, 3.64, 20.16], [-3.64, 3.64, 22.73], [-1.82, 5.46, 22.73], [-1.82, 5.46, 25.4], [-3.6, 3.66, 25.42], [-3.67, 3.59, 28.04], [-1.81, 5.47, 28.07], [-3.64, 7.28, 7.19], [-1.82, 9.09, 7.3], [-1.82, 9.09, 9.78], [-3.64, 7.28, 9.68], [-3.64, 7.28, 12.44], [-1.82, 9.09, 12.44], [-1.82, 9.09, 15.01], [-3.64, 7.28, 15.01], [-3.64, 7.28, 17.59], [-1.82, 9.09, 17.59], [-1.82, 9.09, 20.16], [-3.64, 7.28, 20.16], [-3.64, 7.28, 22.73], [-1.82, 9.09, 22.73], [-1.83, 9.09, 25.36], [-3.64, 7.26, 25.48], [-3.68, 7.25, 28.04], [-1.83, 9.09, 27.76], [-7.27, 3.64, 7.19], [-5.46, 5.45, 7.3], [-5.46, 5.46, 9.78], [-0.0, 0.0, 9.68], [0.0, 0.0, 12.44], [-5.46, 5.46, 12.44], [-5.46, 5.46, 15.01], [-7.28, 3.64, 15.01], [-7.28, 3.64, 17.59], [-5.46, 5.46, 17.59], [-5.46, 5.46, 20.16], [0.0, 0.0, 20.16], [-7.28, 3.64, 22.73], [-5.46, 5.46, 22.73], [-5.44, 5.45, 25.36], [3.63, 7.27, 25.47], [-7.16, 3.69, 28.07], [-5.41, 5.42, 27.81], [0.0, 3.64, 7.19], [1.82, 5.45, 7.3], [1.82, 5.46, 9.78], [-0.0, 3.64, 9.68], [0.0, 3.64, 12.44], [1.82, 5.46, 12.44], [1.82, 5.46, 15.01], [0.0, 3.64, 15.01], [0.0, 3.64, 17.59], [1.82, 5.46, 17.59], [1.82, 5.46, 20.16], [0.0, 3.64, 20.16], [0.0, 3.64, 22.73], [1.82, 5.46, 22.73], [1.81, 5.48, 25.41], [-0.0, 3.67, 25.45], [-0.06, 3.55, 27.98], [1.8, 5.47, 27.94], [0.0, 7.28, 7.19], [-1.82, 1.81, 7.3], [-1.82, 1.82, 9.78], [-0.0, 7.28, 9.68], [0.0, 7.28, 12.44], [-1.82, 1.82, 12.44], [-1.82, 1.82, 15.01], [0.0, 7.28, 15.01], [0.0, 7.28, 17.59], [-1.82, 1.82, 17.59], [-1.82, 1.82, 20.16], [0.0, 7.28, 20.16], [0.0, 7.28, 22.73], [-1.82, 1.82, 22.73], [-1.83, 1.8, 25.37], [0.0, 7.25, 25.44], [-0.02, 7.42, 28.09], [-1.77, 1.82, 27.82], [-3.36, 3.85, 43.21], [-2.45, 10.22, 42.13], [-1.55, 7.5, 40.94], [-0.63, 9.31, 39.75], [-3.36, 8.4, 38.55], [-0.63, 9.31, 37.45], [-3.36, 3.86, 36.28], [-2.45, 10.23, 35.18], [-1.61, 7.4, 33.98], [-0.63, 9.31, 32.96], [-3.36, 8.37, 31.77], [-0.73, 9.3, 30.67], [-1.54, 7.49, 43.21], [-4.27, 6.58, 42.13], [-3.36, 3.86, 40.94], [-2.45, 5.67, 39.75], [-5.18, 4.76, 38.55], [-2.45, 5.67, 37.45], [-1.54, 7.49, 36.28], [-4.28, 6.58, 35.18], [-3.28, 3.93, 33.98], [-2.45, 5.65, 32.55], [-5.09, 4.69, 31.75], [-1.9, 5.42, 29.87], [0.28, 2.03, 43.21], [1.19, 8.4, 42.13], [2.09, 5.68, 40.94], [3.01, 7.49, 39.75], [0.27, 6.58, 38.55], [3.0, 7.49, 37.45], [0.28, 2.04, 36.28], [1.2, 8.41, 35.17], [2.17, 5.82, 33.94], [3.03, 7.54, 32.46], [0.21, 6.61, 31.78], [1.9, 5.58, 29.69], [2.09, 5.67, 43.21], [-0.63, 4.77, 42.13], [0.27, 2.04, 40.94], [1.19, 3.85, 39.75], [-1.54, 2.95, 38.55], [1.18, 3.86, 37.45], [2.1, 5.67, 36.28], [-0.64, 4.77, 35.18], [0.26, 1.94, 33.94], [1.16, 3.92, 32.97], [-1.6, 2.96, 31.68], [1.26, 3.56, 30.71]], "relaxed_positions_A": [[-3.64, 3.64, 7.19], [-1.82, 5.45, 7.3], [-1.82, 5.46, 9.78], [-3.64, 3.64, 9.68], [-3.64, 3.64, 12.44], [-1.82, 5.46, 12.44], [-1.82, 5.46, 15.01], [-3.64, 3.64, 15.01], [-3.64, 3.64, 17.59], [-1.82, 5.46, 17.59], [-1.82, 5.46, 20.16], [-3.64, 3.64, 20.16], [-3.64, 3.64, 22.73], [-1.82, 5.46, 22.73], [-1.81, 5.47, 25.33], [-3.62, 3.66, 25.33], [-3.68, 3.61, 27.89], [-1.82, 5.46, 27.89], [-3.64, 7.28, 7.19], [-1.82, 9.09, 7.3], [-1.82, 9.09, 9.78], [-3.64, 7.28, 9.68], [-3.64, 7.28, 12.44], [-1.82, 9.09, 12.44], [-1.82, 9.09, 15.01], [-3.64, 7.28, 15.01], [-3.64, 7.28, 17.59], [-1.82, 9.09, 17.59], [-1.82, 9.09, 20.16], [-3.64, 7.28, 20.16], [-3.64, 7.28, 22.73], [-1.82, 9.09, 22.73], [-1.82, 9.09, 25.29], [-3.63, 7.26, 25.35], [-3.64, 7.29, 27.89], [-1.81, 9.07, 27.66], [-7.27, 3.64, 7.19], [-5.46, 5.45, 7.3], [-5.46, 5.46, 9.78], [-0.0, 0.0, 9.68], [0.0, 0.0, 12.44], [-5.46, 5.46, 12.44], [-5.46, 5.46, 15.01], [-7.28, 3.64, 15.01], [-7.28, 3.64, 17.59], [-5.46, 5.46, 17.59], [-5.46, 5.46, 20.16], [0.0, 0.0, 20.16], [-7.28, 3.64, 22.73], [-5.46, 5.46, 22.73], [-5.43, 5.46, 25.29], [3.64, 7.27, 25.35], [-7.18, 3.69, 27.85], [-5.46, 5.4, 27.71], [0.0, 3.64, 7.19], [1.82, 5.45, 7.3], [1.82, 5.46, 9.78], [-0.0, 3.64, 9.68], [0.0, 3.64, 12.44], [1.82, 5.46, 12.44], [1.82, 5.46, 15.01], [0.0, 3.64, 15.01], [0.0, 3.64, 17.59], [1.82, 5.46, 17.59], [1.82, 5.46, 20.16], [0.0, 3.64, 20.16], [0.0, 3.64, 22.73], [1.82, 5.46, 22.73], [1.81, 5.48, 25.32], [-0.0, 3.65, 25.34], [-0.04, 3.54, 27.83], [1.79, 5.44, 27.77], [0.0, 7.28, 7.19], [-1.82, 1.81, 7.3], [-1.82, 1.82, 9.78], [-0.0, 7.28, 9.68], [0.0, 7.28, 12.44], [-1.82, 1.82, 12.44], [-1.82, 1.82, 15.01], [0.0, 7.28, 15.01], [0.0, 7.28, 17.59], [-1.82, 1.82, 17.59], [-1.82, 1.82, 20.16], [0.0, 7.28, 20.16], [0.0, 7.28, 22.73], [-1.82, 1.82, 22.73], [-1.83, 1.82, 25.29], [0.01, 7.26, 25.33], [0.01, 7.43, 27.92], [-1.76, 1.82, 27.71], [-3.38, 3.85, 43.05], [-2.47, 10.22, 41.97], [-1.56, 7.49, 40.78], [-0.64, 9.3, 39.59], [-3.38, 8.4, 38.39], [-0.65, 9.31, 37.28], [-3.37, 3.85, 36.12], [-2.43, 10.21, 35.05], [-1.6, 7.39, 33.84], [-0.63, 9.27, 32.76], [-3.39, 8.36, 31.63], [-0.84, 9.28, 30.47], [-1.56, 7.48, 43.05], [-4.28, 6.58, 41.97], [-3.38, 3.85, 40.78], [-2.46, 5.67, 39.59], [-5.2, 4.76, 38.39], [-2.47, 5.67, 37.28], [-1.56, 7.49, 36.12], [-4.28, 6.57, 35.04], [-3.31, 3.89, 33.84], [-2.52, 5.65, 32.38], [-5.15, 4.67, 31.63], [-1.88, 5.42, 29.68], [0.26, 2.03, 43.05], [1.17, 8.4, 41.97], [2.08, 5.67, 40.78], [2.99, 7.49, 39.59], [0.26, 6.58, 38.39], [2.99, 7.49, 37.28], [0.26, 2.03, 36.12], [1.16, 8.39, 35.05], [2.16, 5.76, 33.81], [2.98, 7.5, 32.34], [0.17, 6.56, 31.62], [1.89, 5.59, 29.52], [2.08, 5.67, 43.05], [-0.65, 4.76, 41.97], [0.26, 2.04, 40.78], [1.18, 3.85, 39.59], [-1.56, 2.94, 38.39], [1.17, 3.85, 37.28], [2.08, 5.67, 36.12], [-0.66, 4.76, 35.07], [0.24, 1.95, 33.82], [1.08, 3.91, 32.8], [-1.65, 2.93, 31.51], [1.27, 3.55, 30.56]], "largest_force_eV_per_A": 0.044}, "notes_on_the_results": {"warnings": ["The Fermi level has reached r²SCAN's own conduction band, whose carriers hold it back, so the barriers are less sure. The edges are read just behind the relaxed atoms.", "A negative barrier's size isn't reliable, since the edges were corrected after the charge had settled, and the k-mesh misses the band's extremum. It means that there is little or no barrier, and that the other is about the gap.", "The joined cell has rearranged, moving an atom of Si in YSi₂ by 2.3 Å, and another search could end elsewhere."]}, "run_times": ["structure search with the learned potential PET-MAD and D3 (138 atoms): 258 s on 16 vCPUs (AMD EPYC).", "r²SCAN+rVV10 potentials and edges of a bulk crystal in our DFT code (2 atoms): 6 s on 16 vCPUs (Intel Xeon).", "HSE06 band edges of a bulk crystal in our DFT code (2 atoms): 11 s on 16 vCPUs (Intel Xeon).", "r²SCAN+rVV10 relaxation of a slab in our DFT code, 3 runs (48 to 138 atoms): 46 to 303 s each on 16 vCPUs (AMD EPYC, Intel Xeon).", "r²SCAN+rVV10 single point of a slab in our DFT code, 3 runs (48 to 138 atoms): 22 to 388 s each on 16 vCPUs (AMD EPYC, Intel Xeon)."]}